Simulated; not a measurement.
{"property": "nucleation of a metal on a surface: a small cluster, flat against heaped", "metal": "Re", "atoms": 6, "substrate": "Ir(111)", "series": ["Re clusters on Ir(111), by the number of atoms", "Clusters of 6 atoms on Ir(111), by the metal", "Clusters of 6 Re atoms, by the substrate"], "slab": "The slab was cut from the bulk crystal, and its lowest 32 atoms are held. Its cell has 64 atoms.", "method": "Plane-wave PAW DFT, with a dipole correction, a 3×3 k-mesh and 0.15 eV of Gaussian smearing, from which the energies are extrapolated to none. r²SCAN+rVV10 (cutoff 570 eV) chose the structures. RPBE (420 eV) and PBEsol (420 eV) relaxed those again wherever they give a value, with no wider search. Each of these has its own lattice constant. In the DFT code each final energy had a search for lower electronic states with collinear spins, which doesn't try every magnetic order. There is no spin–orbit, zero-point or thermal term, and no vibrations were calculated. The free atom is in each method's lowest state, which needn't be the real atom's.", "search": "The learned potentials PET-MAD-S v1.6.0 and PET-OMat-S v1.0.0 (with D3) relaxed 200 random, grown and altered starts, and any that split or came within 4.3 Å of its periodic image was dropped. r²SCAN+rVV10 at 450 eV on a 2×2 k-mesh shifted off Γ began to relax 19 of their low structures, and went on with 6, of which 2 had the full settings. A potential also chose some of the relaxations' steps, but every structure here ends on DFT's own forces (at most 0.06 eV/Å, or 0.08 in the other relaxed methods).", "definitions": "A cluster is heaped if an atom sits on top of others, or stands over 1.2 Å above one and clearly further from the slab, so an upright one counts. Any other is called flat, and can be tilted, puckered or even three-dimensional. Either may be a saddle. One under which a bond of the slab has parted counts apart, as reacted. Reactions, alloying and defects weren't searched for. But for their difference, the energies are of the lower of flat and heaped, and a positive binding is a gain.", "known_errors": "This method missed our own marks against measurements. In r²SCAN+rVV10, dimers' binding on metals had a median error of 47% (0.09 eV; always guessing the measured median gives 34%), too strong in 6 of 14, with the right sign in 10 of 11 changes over 0.1 eV. Lone atoms' binding, nearly all on metals, had a median error of 26% (0.53 eV; always guessing the measured median gives 15%), too strong in 21 of 26, with the right sign in 48 of 62 changes over 0.1 eV. Whether the flat cluster of six is the lower gave the observed wetting in 50 of 59 pairs, and wrongly said 'wets' in 9 and 'does not wet' in 0, while guessing that metals alone are wetted gets 50. No nitride, silica or passivated face was among these. A search of twice the effort from another seed, on 25 random pairs of this sort, ended over 0.1 eV lower for 8 of 129 structures and as much higher for 1 (by at most 1.2 eV, or 11% of that one's binding against free atoms). It found 6 forms that the first hadn't, and missed 3. With a denser mesh (and a metal one layer thicker) or a wider sheet, the binding per atom of 12 clusters of four against free atoms moved by at most 0.09 eV (2%). Heaped less flat moved by at most 0.11 eV (10% of its mean size), but for one case whose new search missed the lowest heap, by 2.0 eV.", "energies_eV": {"heaped less flat, for the whole cluster (positive if flat is lower)": {"r²SCAN+rVV10": 0.86, "RPBE": 0.63, "PBEsol": 0.87}, "binding per atom, against lone adatoms": {"r²SCAN+rVV10": 1.1, "RPBE": 0.95, "PBEsol": 1.13}, "binding of the last atom, against a lone adatom": {"r²SCAN+rVV10": 1.56, "RPBE": 1.38, "PBEsol": 1.58}, "energy per atom over the bulk metal": {"r²SCAN+rVV10": 1.31, "RPBE": 1.21, "PBEsol": 1.34}, "binding per atom, against free atoms": {"r²SCAN+rVV10": 6.65, "RPBE": 5.84, "PBEsol": 7.44}, "binding against two clusters, of 4 and 2 atoms": {"r²SCAN+rVV10": 2.45, "RPBE": 2.16, "PBEsol": 2.5}, "binding against two clusters, of 3 and 3 atoms": {"r²SCAN+rVV10": 1.94, "RPBE": 1.7, "PBEsol": 1.98}}, "agreement_on_the_sign": {"heaped less flat, for the whole cluster (positive if flat is lower)": "all 3 methods agree", "binding per atom, against lone adatoms": "all 3 methods agree"}, "structures_in_r²SCAN+rVV10": {"surface_cell_ang": [[10.84, 0.0], [5.42, 9.39]], "flat": {"shape": "planar", "raised_atoms": 0, "distances_between_neighbours_ang": [2.53, 2.53, 2.53, 2.53, 2.53, 2.53, 2.58, 2.58, 2.58], "each_atom's_nearest_in_the_slab_ang": ["Ir 2.55, Ir 2.58, Ir 2.58", "Ir 2.55, Ir 2.58, Ir 2.58", "Ir 2.55, Ir 2.58, Ir 2.58", "Ir 2.50, Ir 2.50, Ir 2.68", "Ir 2.50, Ir 2.50, Ir 2.68", "Ir 2.50, Ir 2.50, Ir 2.68"], "heights_over_the_clean_slab's_highest_atom_but_H_ang": [2.07, 2.07, 2.07, 2.09, 2.09, 2.09], "largest_move_of_a_slab_atom_but_H_ang": 0.12, "bader_charge_e": 1.67, "atoms'_Hirshfeld_moments_muB": [-0.1, -0.1, -0.1, 0.5, 0.5, 0.5], "moment_of_the_cell_muB": 1.3, "work_function_eV": 4.42, "binding_within_the_cluster_lifted_off_and_frozen_eV": 17.81, "binding_of_that_frozen_cluster_to_the_slab_eV": 22.08, "distance_to_its_periodic_image_ang": 5.8, "atoms_from_its_middle_ang": ["Re 0.00 1.49 -0.01", "Re 1.29 -0.75 -0.01", "Re -1.29 -0.75 -0.01", "Re 2.53 1.46 0.01", "Re -2.53 1.46 0.01", "Re 0.00 -2.92 0.01"], "nearest_slab_atoms_ang": ["Ir 1.37 2.43 -1.98", "Ir 2.79 -0.02 -1.98", "Ir -2.79 -0.02 -1.98", "Ir -1.41 -2.40 -1.98", "Ir 1.41 -2.40 -1.98", "Ir -1.37 2.43 -1.98", "Ir 0.00 0.00 -2.09", "Ir 4.10 2.37 -1.97", "Ir 0.00 -4.73 -1.97", "Ir -4.10 2.37 -1.97"]}, "heaped": {"shape": "three-dimensional", "raised_atoms": 1, "distances_between_neighbours_ang": [2.35, 2.35, 2.44, 2.44, 2.45, 2.59, 2.59, 2.68, 2.68, 2.86], "each_atom's_nearest_in_the_slab_ang": ["Ir 2.56, Ir 2.56, Ir 2.58", "Ir 2.53, Ir 2.54, Ir 2.62", "Ir 2.58, Ir 2.61, Ir 2.62", "Ir 2.58, Ir 2.61, Ir 2.62", "Ir 2.53, Ir 2.54, Ir 2.62", "Ir 3.84"], "heights_over_the_clean_slab's_highest_atom_but_H_ang": [2.05, 2.07, 2.11, 2.11, 2.07, 3.86], "largest_move_of_a_slab_atom_but_H_ang": 0.15, "bader_charge_e": 1.66, "atoms'_Hirshfeld_moments_muB": [-0.1, 0.7, 0.0, 0.0, 0.7, 0.1], "moment_of_the_cell_muB": 1.4, "work_function_eV": 4.2, "binding_within_the_cluster_lifted_off_and_frozen_eV": 19.49, "binding_of_that_frozen_cluster_to_the_slab_eV": 19.54, "distance_to_its_periodic_image_ang": 5.7, "atoms_from_its_middle_ang": ["Re -0.92 -0.53 -0.33", "Re -2.12 1.76 -0.30", "Re 0.32 1.83 -0.27", "Re 1.75 -0.64 -0.27", "Re 0.47 -2.72 -0.31", "Re 0.50 0.29 1.48"], "nearest_slab_atoms_ang": ["Ir 1.84 -2.16 -2.36", "Ir -0.95 2.68 -2.36", "Ir -2.37 0.22 -2.31", "Ir -1.00 -2.16 -2.31", "Ir 0.46 0.26 -2.36", "Ir 0.41 -4.48 -2.24", "Ir -3.67 2.60 -2.24", "Ir 1.81 2.64 -2.28", "Ir 3.19 0.25 -2.28"]}}, "lone_adatom": {"binding_against_the_free_atom_eV": {"r²SCAN+rVV10": 5.55, "RPBE": 4.88, "PBEsol": 6.31}, "in_r²SCAN+rVV10": {"each_atom's_nearest_in_the_slab_ang": ["Ir 2.33, Ir 2.33, Ir 2.33"], "heights_over_the_clean_slab's_highest_atom_but_H_ang": [1.69], "largest_move_of_a_slab_atom_but_H_ang": 0.19, "bader_charge_e": 0.48, "atoms'_Hirshfeld_moments_muB": [0.0], "moment_of_the_cell_muB": 0.0, "work_function_eV": 4.76}}, "free_atom's_unpaired_electrons": {"r²SCAN+rVV10": 5.0, "RPBE": 5.0, "PBEsol": 5.0}, "bulk_metal_cohesive_energy_eV": {"r²SCAN+rVV10": 7.96, "RPBE": 7.04, "PBEsol": 8.79}, "clean_slab_in_r²SCAN+rVV10": {"work_function_eV": 5.57}, "other_runs": "Those of the lone adatom, the clean slab and the other references are in this pair's record of two atoms, and each smaller cluster's in its own.", "run_times": ["search for a cluster's structures on the learned potential PET-MAD-S v1.6.0 (70 atoms): 516 s on 8 vCPUs (AMD EPYC).", "search for a cluster's structures on the learned potential PET-OMat-S v1.0.0 (70 atoms): 201 s on 8 vCPUs (Intel Xeon).", "r²SCAN+rVV10 points of a first look at a cluster (first steps chosen on PET-MAD-S v1.6.0, corrected to them), in the DFT code, 11 runs (70 atoms): 23 to 45 s each on one H100.", "r²SCAN+rVV10 points of a first look at a cluster (first steps chosen on PET-OMat-S v1.0.0, corrected to them), in the DFT code, 8 runs (70 atoms): 19 to 31 s each on one H100.", "r²SCAN+rVV10 points that relax a cluster (first steps chosen on PET-MAD-S v1.6.0, corrected to them), in the DFT code, 2 runs (70 atoms): 24 to 61 s each on one H100.", "r²SCAN+rVV10 points that relax a cluster (first steps chosen on PET-OMat-S v1.0.0, corrected to them), in the DFT code, 2 runs (70 atoms): 27 to 30 s each on one H100.", "r²SCAN+rVV10 points that relax a cluster, with the search for lower states (first steps chosen on PET-MAD-S v1.6.0, corrected to them), in the DFT code (70 atoms): 123 s on one H100.", "r²SCAN+rVV10 points that relax a cluster, with the search for lower states (first steps chosen on PET-OMat-S v1.0.0, corrected to them), in the DFT code (70 atoms): 80 s on one H100.", "RPBE points that relax a cluster, with the search for lower states (first steps chosen on PET-MAD-S v1.6.0, corrected to them), in the DFT code (70 atoms): 33 s on one H100.", "PBEsol points that relax a cluster, with the search for lower states (first steps chosen on PET-MAD-S v1.6.0, corrected to them), in the DFT code (70 atoms): 31 s on one H100.", "r²SCAN+rVV10 single points of a cluster lifted off its slab, with the search for lower states, in the DFT code, 2 runs (6 atoms): 24 to 31 s each on one H100.", "RPBE points that relax a cluster, with the search for lower states (first steps chosen on PET-OMat-S v1.0.0, corrected to them), in the DFT code (70 atoms): 40 s on one H100.", "PBEsol points that relax a cluster, with the search for lower states (first steps chosen on PET-OMat-S v1.0.0, corrected to them), in the DFT code (70 atoms): 30 s on one H100."]}